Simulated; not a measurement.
{"material": "P2₁/c HfO₂(10-1) on P4/nmm Ba₂OTe(001)", "family": "junctions of semiconductors and insulators", "design": {"substrate": "Ba2OTe", "film": "HfO2", "fit": 1}, "method": "One abrupt interface between two stoichiometric slabs in vacuum, at 0 K, with the film strained to the substrate. Each crystal was relaxed beforehand in r²SCAN+rVV10 in VASP. The learned potential PET-MAD ranked its faces and endings, and with D3 chose the arrangement, and but for a ferromagnet set the film's thinning and inner displacements and each slab's far face, which DFT holds as they are. r²SCAN+rVV10 in our DFT code (PAW, 480 eV, dipole correction) relaxed up to 6 Å on each side of the interface, and the same atoms of each slab alone, for up to three pairs of endings. The values are those of the pair with the highest work of separation less what its two cuts cost in the potential. Band edges are those of the unstrained bulk crystals in HSE06, plus any spin–orbit shift from r²SCAN in VASP, lined up by the atoms' potentials in each slab's middle, and followed to the interface along any field there.", "check_against_measurements": {"summary": "The valence offsets were compared with published measurements on 103 pairs, whatever face was measured, and the conduction offsets on 40, many of them derived from measured gaps. They were 0.91 and 0.93 eV off (root mean square). Half of the valence offsets were within 0.38 eV, but 19 missed by over 1 eV, and the worst by 3.9 eV. Sorted afterwards, those with a face that is said to be made neutral by a partly filled plane, or with a warning of a field, did no better than predicting no change, and those with a gap of over 6 eV were about 1.2 eV off. The work and the dipole are unchecked. About a fifth of the library was added after this comparison: most of its magnets, ordered alloys and semimetals, every crystal of over 24 atoms, and those with Pr, Nd or a noble gas.", "properties": {"valence offset": {"bar": "missed, with a mean error in a change of 0.92 eV, against a bar of 0.35 and 1.76 for predicting no change", "least_change_taken_as_resolved": "0.95 eV"}, "conduction offset": {"bar": "missed, with a mean error in a change of 0.70 eV, against a bar of 0.35 and 1.42 for predicting no change", "least_change_taken_as_resolved": "0.95 eV"}}}, "warnings": ["Nothing tests whether the two crystals would react, or whether this interface could be grown. Other faces, endings or oxygen contents can give very different values."], "caution": "Some of these results are doubtful; see the notes after them.", "substrate": {"formula": "Ba2OTe", "space_group": "P4/nmm", "lattice_lengths_A": [5.042, 5.042, 9.982], "face": "(001)", "cells_in_the_ending": 1, "outer_planes_before_relaxing": "Ba, Te at 0.4 Å, O at 2.4 Å", "hse06_gap_eV": 2.42, "spin_orbit_coupling_included": true, "bare_ionisation_energy_eV": 4.44, "bare_electron_affinity_eV": 2.03}, "film": {"formula": "HfO2", "space_group": "P2_1/c", "lattice_lengths_A": [5.093, 5.17, 5.267], "face": "(10-1)", "cells_in_the_ending": 1, "outer_planes_before_relaxing": "O, HfO at 0.7 Å, HfO at 1.1 Å, O₂ at 1.9 Å", "hse06_gap_eV": 5.67, "spin_orbit_coupling_included": true, "bare_ionisation_energy_eV": 7.48, "bare_electron_affinity_eV": 1.82}, "fit": "3 cells of HfO₂(10-1) on 4 of Ba₂OTe(001), with [010] along [100], in 101.7 Å² and 244 atoms; the film is strained by +0.3% and −2.5% in the plane and +1.5% along its normal", "values": {"valence_offset_eV": -2.47, "conduction_offset_eV": 0.78, "work_of_separation_J_per_m2": 0.84, "shortest_distance_across_A": 2.54, "interface_dipole_eV": 0.57, "alignment": "straddling (type I), with the lower conduction edge in Ba₂OTe and the higher valence edge in Ba₂OTe"}, "standard_errors": {}, "definitions": {"valence_offset_eV": "The film's valence edge less the substrate's.", "conduction_offset_eV": "The film's conduction edge less the substrate's.", "work_of_separation_J_per_m2": "The energy to part the interface into two relaxed slabs, with the film still strained.", "shortest_distance_across_A": "The shortest distance between an atom of the substrate and one of the film.", "interface_dipole_eV": "How far joining raises the film's levels against the substrate's, from where a common vacuum level puts them."}, "search": ["the learned potential PET-MAD, with D3's dispersion, relaxed 32 placings, and has a work of separation of 0.90 J/m² for this one", "Ba₂OTe ends, before relaxing and in one cell of its face, in Ba, Te at 0.4 Å, O at 2.4 Å", "HfO₂ ends, before relaxing and in one cell of its face, in O, HfO at 0.7 Å, HfO at 1.1 Å, O₂ at 1.9 Å"], "other_endings": [], "bonding": "shortest distance across 2.54 Å (O–Ba, the film's atom first); contacts within 1.17 times their covalent radii and 0.7 Å of both atoms' shortest: O–Ba 5.9 per nm² at 2.54–3.06 Å, Hf–Te 3.9 per nm² at 3.00–3.39 Å", "structure": {"cell_A": [[5.042, 0.0, 0.0], [0.0, 20.167, 0.0], [0.0, 0.0, 51.84]], "symbols": "Ba Te O Ba Ba O Te Ba Ba Te O Ba Ba O Te Ba Ba Te O Ba Ba O Te Ba Ba Te O Ba Ba O Te Ba Ba Te O Ba Ba O Te Ba Ba Te O Ba Ba O Te Ba Ba Te O Ba Ba O Te Ba Ba Te O Ba Ba O Te Ba O Hf O O Hf O O Hf O O Hf O O Hf O O Hf O O Hf O O Hf O O Hf O O Hf O O Hf O O Hf O O Hf O O Hf O O Hf O O Hf O O Hf O O Hf O O Hf O O Hf O O Hf O O Hf O O Hf O O Hf O O Hf O O Hf O O Hf O O Hf O O Hf O O Hf O O Hf O O Hf O O Hf O O Hf O O Hf O O Hf O O Hf O O Hf O O Hf O O Hf O O Hf O O Hf O O Hf O O Hf O O Hf O O Hf O O Hf O O Hf O O Hf O O Hf O O Hf O O Hf O O Hf O O Hf O O Hf O O Hf O O Hf O O Hf O O Hf O O Hf O", "substrate_atoms": 64, "positions_from_the_learned_potential_A": [[0.0, 2.52, 6.81], [2.52, 0.0, 7.14], [0.0, 2.53, 9.19], [5.04, 20.17, 10.1], [2.51, 2.52, 10.1], [2.52, 0.0, 10.98], [0.0, 2.52, 13.06], [2.52, 0.0, 13.42], [0.0, 2.52, 16.73], [2.52, 0.0, 17.08], [0.0, 2.52, 19.17], [0.02, 0.03, 20.01], [2.52, 2.52, 20.06], [2.57, 0.02, 20.84], [0.1, 2.37, 22.91], [2.48, 0.11, 23.34], [0.0, 7.57, 6.81], [2.52, 5.04, 7.14], [0.0, 7.57, 9.19], [5.04, 5.04, 10.1], [2.51, 7.56, 10.1], [2.52, 5.04, 10.98], [0.0, 7.56, 13.06], [2.52, 5.04, 13.42], [0.0, 7.56, 16.73], [2.52, 5.04, 17.08], [0.0, 7.56, 19.17], [0.0, 5.02, 20.15], [2.51, 7.5, 20.07], [2.53, 5.0, 21.03], [4.98, 7.51, 22.96], [2.51, 4.96, 23.54], [0.0, 12.61, 6.81], [2.52, 10.09, 7.14], [0.0, 12.61, 9.19], [5.04, 10.08, 10.1], [2.51, 12.6, 10.1], [2.52, 10.08, 10.98], [0.0, 12.6, 13.06], [2.52, 10.08, 13.42], [0.0, 12.6, 16.73], [2.52, 10.08, 17.08], [0.0, 12.6, 19.17], [4.99, 10.06, 20.0], [2.51, 12.61, 20.06], [2.47, 10.06, 20.82], [4.91, 12.53, 22.92], [2.32, 9.96, 23.27], [0.0, 17.65, 6.81], [2.52, 15.13, 7.14], [0.0, 17.65, 9.19], [5.04, 15.13, 10.1], [2.51, 17.65, 10.1], [2.52, 15.13, 10.98], [0.0, 17.65, 13.06], [2.52, 15.13, 13.42], [0.0, 17.65, 16.73], [2.52, 15.13, 17.08], [0.0, 17.65, 19.17], [5.03, 15.15, 20.1], [2.53, 17.69, 20.07], [2.52, 15.13, 21.01], [0.04, 17.92, 22.83], [2.5, 15.13, 23.5], [1.68, 12.57, 45.03], [2.09, 17.54, 44.13], [1.03, 15.59, 44.15], [3.46, 15.89, 43.96], [2.33, 14.04, 43.78], [3.4, 12.14, 43.34], [0.76, 17.71, 42.74], [4.91, 15.77, 42.45], [0.97, 13.77, 42.24], [3.52, 14.23, 41.9], [4.55, 12.29, 41.71], [3.77, 17.11, 41.3], [1.26, 15.91, 40.86], [2.01, 14.05, 40.3], [0.99, 12.05, 40.14], [3.46, 12.51, 39.9], [2.41, 17.23, 39.77], [3.11, 15.34, 39.16], [0.59, 14.19, 38.87], [4.95, 12.28, 38.29], [0.93, 17.01, 38.14], [3.51, 17.5, 37.89], [4.54, 15.51, 37.74], [3.85, 13.59, 37.16], [1.33, 12.45, 36.86], [2.02, 17.25, 36.28], [0.99, 15.26, 36.13], [3.45, 15.75, 35.88], [2.43, 13.76, 35.73], [3.11, 11.84, 35.15], [0.59, 17.42, 34.86], [4.95, 15.5, 34.28], [0.93, 13.51, 34.13], [3.51, 14.0, 33.88], [4.54, 12.01, 33.73], [3.85, 16.82, 33.15], [1.33, 15.67, 32.85], [2.02, 13.76, 32.27], [0.99, 11.76, 32.12], [3.45, 12.25, 31.87], [2.43, 16.99, 31.72], [3.11, 15.07, 31.14], [0.59, 13.92, 30.85], [4.93, 12.02, 30.26], [0.94, 16.8, 30.1], [3.51, 17.24, 29.86], [4.55, 15.24, 29.77], [3.79, 13.35, 29.2], [1.2, 12.14, 28.66], [2.06, 17.02, 28.28], [1.03, 15.06, 28.21], [3.5, 15.48, 27.9], [2.42, 13.49, 27.67], [3.33, 18.29, 27.19], [0.98, 17.03, 26.53], [4.87, 15.18, 26.43], [0.97, 13.45, 26.12], [3.54, 13.7, 25.92], [4.65, 11.82, 25.82], [3.97, 16.45, 25.22], [1.68, 5.85, 45.03], [2.09, 10.81, 44.13], [1.03, 8.86, 44.15], [3.46, 9.17, 43.96], [2.33, 7.32, 43.78], [3.4, 5.42, 43.34], [0.76, 10.99, 42.74], [4.91, 9.04, 42.45], [0.97, 7.04, 42.24], [3.52, 7.51, 41.9], [4.55, 5.57, 41.71], [3.77, 10.38, 41.3], [1.26, 9.19, 40.86], [2.01, 7.33, 40.3], [0.99, 5.33, 40.14], [3.46, 5.79, 39.9], [2.41, 10.51, 39.77], [3.11, 8.62, 39.16], [0.59, 7.47, 38.87], [4.95, 5.55, 38.29], [0.93, 10.29, 38.14], [3.51, 10.77, 37.89], [4.54, 8.78, 37.74], [3.85, 6.87, 37.16], [1.33, 5.72, 36.86], [2.02, 10.53, 36.28], [0.99, 8.54, 36.13], [3.45, 9.03, 35.88], [2.43, 7.04, 35.73], [3.11, 5.12, 35.15], [0.59, 10.7, 34.86], [4.95, 8.78, 34.28], [0.93, 6.79, 34.13], [3.51, 7.28, 33.88], [4.54, 5.29, 33.73], [3.85, 10.09, 33.15], [1.33, 8.95, 32.85], [2.02, 7.03, 32.27], [0.99, 5.04, 32.12], [3.45, 5.53, 31.87], [2.43, 10.26, 31.72], [3.11, 8.35, 31.14], [0.59, 7.2, 30.85], [4.88, 5.31, 30.27], [0.94, 10.05, 30.08], [3.5, 10.5, 29.85], [4.52, 8.54, 29.72], [3.68, 6.68, 29.29], [0.87, 5.35, 28.39], [2.02, 10.27, 28.22], [0.95, 8.34, 28.09], [3.49, 8.78, 27.78], [2.4, 6.82, 27.67], [3.33, 11.59, 27.28], [0.99, 10.38, 26.46], [4.88, 8.49, 26.17], [1.08, 6.7, 26.03], [3.65, 6.85, 26.06], [4.85, 5.11, 26.47], [3.98, 9.98, 25.16], [1.68, 19.3, 45.03], [2.09, 4.09, 44.13], [1.03, 2.14, 44.15], [3.46, 2.45, 43.96], [2.33, 0.6, 43.78], [3.4, 18.87, 43.34], [0.76, 4.27, 42.74], [4.91, 2.32, 42.45], [0.97, 0.32, 42.24], [3.52, 0.79, 41.9], [4.55, 19.02, 41.71], [3.77, 3.66, 41.3], [1.26, 2.46, 40.86], [2.01, 0.61, 40.3], [0.99, 18.77, 40.14], [3.46, 19.23, 39.9], [2.41, 3.79, 39.77], [3.11, 1.89, 39.16], [0.59, 0.75, 38.87], [4.95, 19.0, 38.29], [0.93, 3.56, 38.14], [3.51, 4.05, 37.89], [4.54, 2.06, 37.74], [3.85, 0.15, 37.16], [1.33, 19.17, 36.86], [2.02, 3.81, 36.28], [0.99, 1.82, 36.13], [3.45, 2.31, 35.88], [2.43, 0.31, 35.73], [3.11, 18.56, 35.15], [0.59, 3.98, 34.86], [4.95, 2.06, 34.28], [0.93, 0.07, 34.13], [3.51, 0.56, 33.88], [4.54, 18.73, 33.73], [3.85, 3.37, 33.15], [1.33, 2.23, 32.85], [2.02, 0.31, 32.27], [0.99, 18.49, 32.12], [3.45, 18.98, 31.87], [2.43, 3.54, 31.72], [3.11, 1.62, 31.14], [0.59, 0.48, 30.85], [4.94, 18.76, 30.24], [0.93, 3.34, 30.07], [3.5, 3.74, 29.89], [4.53, 1.75, 29.7], [3.77, 20.07, 29.14], [1.23, 18.88, 28.64], [2.03, 3.45, 28.28], [0.97, 1.56, 28.04], [3.51, 2.05, 27.75], [2.43, 0.05, 27.5], [3.24, 4.91, 27.59], [1.18, 3.53, 26.43], [4.87, 1.9, 26.1], [1.03, 20.0, 25.95], [3.63, 0.27, 25.78], [4.72, 18.39, 25.77], [3.97, 3.62, 25.42]], "relaxed_positions_A": [[0.0, 2.52, 6.81], [2.52, 0.0, 7.14], [0.0, 2.53, 9.19], [5.04, 20.17, 10.1], [2.51, 2.52, 10.1], [2.52, 0.0, 10.98], [0.0, 2.52, 13.06], [2.52, 0.0, 13.42], [0.0, 2.52, 16.73], [2.52, 0.0, 17.08], [0.0, 2.52, 19.17], [0.03, 0.02, 20.01], [2.53, 2.51, 20.04], [2.58, 0.01, 20.88], [0.11, 2.36, 22.95], [2.49, 0.08, 23.36], [0.0, 7.57, 6.81], [2.52, 5.04, 7.14], [0.0, 7.57, 9.19], [5.04, 5.04, 10.1], [2.51, 7.56, 10.1], [2.52, 5.04, 10.98], [0.0, 7.56, 13.06], [2.52, 5.04, 13.42], [0.0, 7.56, 16.73], [2.52, 5.04, 17.08], [0.0, 7.56, 19.17], [-0.0, 5.02, 20.13], [2.51, 7.5, 20.06], [2.53, 4.99, 21.05], [4.98, 7.49, 22.98], [2.5, 4.96, 23.53], [0.0, 12.61, 6.81], [2.52, 10.09, 7.14], [0.0, 12.61, 9.19], [5.04, 10.08, 10.1], [2.51, 12.6, 10.1], [2.52, 10.08, 10.98], [0.0, 12.6, 13.06], [2.52, 10.08, 13.42], [0.0, 12.6, 16.73], [2.52, 10.08, 17.08], [0.0, 12.6, 19.17], [5.0, 10.06, 19.99], [2.51, 12.61, 20.05], [2.47, 10.06, 20.86], [4.92, 12.54, 22.95], [2.32, 9.95, 23.28], [0.0, 17.65, 6.81], [2.52, 15.13, 7.14], [0.0, 17.65, 9.19], [5.04, 15.13, 10.1], [2.51, 17.65, 10.1], [2.52, 15.13, 10.98], [0.0, 17.65, 13.06], [2.52, 15.13, 13.42], [0.0, 17.65, 16.73], [2.52, 15.13, 17.08], [0.0, 17.65, 19.17], [5.03, 15.14, 20.08], [2.53, 17.69, 20.05], [2.51, 15.14, 21.03], [0.06, 17.91, 22.86], [2.49, 15.15, 23.5], [1.68, 12.58, 45.07], [2.1, 17.54, 44.18], [1.04, 15.59, 44.2], [3.46, 15.9, 44.0], [2.33, 14.05, 43.82], [3.4, 12.15, 43.39], [0.77, 17.72, 42.79], [4.92, 15.77, 42.49], [0.98, 13.77, 42.29], [3.52, 14.24, 41.94], [4.55, 12.3, 41.75], [3.77, 17.11, 41.34], [1.27, 15.92, 40.9], [2.02, 14.06, 40.35], [1.0, 12.06, 40.18], [3.46, 12.52, 39.94], [2.42, 17.24, 39.82], [3.11, 15.35, 39.2], [0.59, 14.2, 38.91], [4.95, 12.28, 38.33], [0.94, 17.02, 38.18], [3.51, 17.5, 37.93], [4.54, 15.51, 37.78], [3.86, 13.6, 37.2], [1.34, 12.45, 36.91], [2.02, 17.26, 36.33], [0.99, 15.27, 36.17], [3.46, 15.76, 35.92], [2.43, 13.77, 35.77], [3.11, 11.85, 35.19], [0.59, 17.43, 34.9], [4.95, 15.51, 34.32], [0.94, 13.52, 34.17], [3.51, 14.01, 33.92], [4.54, 12.02, 33.77], [3.86, 16.82, 33.19], [1.34, 15.68, 32.9], [2.02, 13.76, 32.32], [0.99, 11.77, 32.16], [3.46, 12.26, 31.92], [2.43, 16.99, 31.76], [3.11, 15.08, 31.19], [0.59, 13.93, 30.89], [4.94, 12.03, 30.29], [0.95, 16.8, 30.16], [3.52, 17.24, 29.92], [4.56, 15.25, 29.8], [3.8, 13.36, 29.25], [1.21, 12.15, 28.73], [2.07, 17.02, 28.32], [1.04, 15.06, 28.25], [3.51, 15.49, 27.94], [2.42, 13.49, 27.7], [3.33, 18.29, 27.25], [0.96, 17.04, 26.6], [4.87, 15.19, 26.46], [0.97, 13.42, 26.18], [3.55, 13.7, 25.98], [4.64, 11.83, 25.85], [3.95, 16.45, 25.28], [1.68, 5.86, 45.07], [2.1, 10.82, 44.18], [1.04, 8.87, 44.2], [3.46, 9.18, 44.0], [2.33, 7.33, 43.82], [3.4, 5.43, 43.39], [0.77, 11.0, 42.79], [4.92, 9.05, 42.49], [0.98, 7.05, 42.29], [3.52, 7.52, 41.94], [4.55, 5.58, 41.75], [3.77, 10.39, 41.34], [1.27, 9.19, 40.9], [2.02, 7.34, 40.35], [1.0, 5.34, 40.18], [3.46, 5.79, 39.94], [2.42, 10.52, 39.82], [3.11, 8.62, 39.2], [0.59, 7.48, 38.91], [4.95, 5.56, 38.33], [0.94, 10.29, 38.18], [3.51, 10.78, 37.93], [4.54, 8.79, 37.78], [3.86, 6.88, 37.2], [1.34, 5.73, 36.91], [2.02, 10.54, 36.33], [0.99, 8.55, 36.17], [3.46, 9.04, 35.92], [2.43, 7.04, 35.77], [3.11, 5.13, 35.19], [0.59, 10.71, 34.9], [4.95, 8.79, 34.32], [0.94, 6.8, 34.17], [3.51, 7.29, 33.92], [4.54, 5.3, 33.77], [3.86, 10.1, 33.19], [1.34, 8.96, 32.9], [2.02, 7.04, 32.32], [0.99, 5.05, 32.16], [3.46, 5.54, 31.92], [2.43, 10.27, 31.76], [3.11, 8.35, 31.19], [0.59, 7.21, 30.89], [4.88, 5.32, 30.29], [0.95, 10.05, 30.15], [3.51, 10.5, 29.91], [4.53, 8.55, 29.75], [3.68, 6.68, 29.34], [0.88, 5.36, 28.44], [2.03, 10.28, 28.27], [0.96, 8.35, 28.15], [3.49, 8.79, 27.84], [2.4, 6.83, 27.7], [3.32, 11.58, 27.34], [0.98, 10.39, 26.52], [4.89, 8.52, 26.21], [1.11, 6.72, 26.08], [3.67, 6.87, 26.13], [4.84, 5.13, 26.48], [3.97, 9.99, 25.21], [1.68, 19.31, 45.07], [2.1, 4.1, 44.18], [1.04, 2.15, 44.2], [3.46, 2.46, 44.0], [2.33, 0.61, 43.82], [3.4, 18.87, 43.39], [0.77, 4.28, 42.79], [4.92, 2.33, 42.49], [0.98, 0.33, 42.29], [3.52, 0.8, 41.94], [4.55, 19.02, 41.75], [3.77, 3.67, 41.34], [1.27, 2.47, 40.9], [2.02, 0.61, 40.35], [1.0, 18.78, 40.18], [3.46, 19.24, 39.94], [2.42, 3.79, 39.82], [3.11, 1.9, 39.2], [0.59, 0.76, 38.91], [4.95, 19.01, 38.33], [0.94, 3.57, 38.18], [3.51, 4.06, 37.93], [4.54, 2.07, 37.78], [3.86, 0.15, 37.2], [1.34, 19.18, 36.91], [2.02, 3.82, 36.33], [0.99, 1.82, 36.17], [3.46, 2.31, 35.92], [2.43, 0.32, 35.77], [3.11, 18.57, 35.19], [0.59, 3.98, 34.9], [4.95, 2.07, 34.32], [0.94, 0.08, 34.17], [3.51, 0.56, 33.92], [4.54, 18.74, 33.77], [3.86, 3.38, 33.19], [1.34, 2.24, 32.9], [2.02, 0.32, 32.32], [0.99, 18.49, 32.16], [3.46, 18.98, 31.92], [2.43, 3.55, 31.76], [3.11, 1.63, 31.19], [0.59, 0.49, 30.89], [4.95, 18.77, 30.26], [0.94, 3.35, 30.12], [3.5, 3.76, 29.94], [4.54, 1.75, 29.73], [3.78, 20.07, 29.19], [1.25, 18.89, 28.71], [2.04, 3.46, 28.31], [0.98, 1.56, 28.09], [3.51, 2.05, 27.8], [2.44, 0.05, 27.53], [3.25, 4.91, 27.63], [1.17, 3.54, 26.49], [4.87, 1.93, 26.12], [1.06, 19.96, 26.0], [3.67, 0.27, 25.84], [4.72, 18.39, 25.79], [3.96, 3.62, 25.48]], "largest_force_eV_per_A": 0.062}, "notes_on_the_results": {"known_limit": "An outer plane is only partly filled on HfO₂(10-1) (which keeps O of a plane of O₂). Such a face's bare levels may be far from a real surface's, and so may the line-up where the crystals hardly bond. The comparison with measurements didn't count these among its partly filled polar planes."}, "run_times": ["structure search with the learned potential PET-MAD and D3 (244 atoms): 622 s on 16 vCPUs (AMD EPYC).", "r²SCAN+rVV10 potentials and edges of a bulk crystal in our DFT code, 2 runs (8 to 12 atoms): 6 to 13 s each on 16 vCPUs (AMD EPYC).", "HSE06 band edges of a bulk crystal in our DFT code, 2 runs (8 to 12 atoms): 8 to 9 s each on 16 vCPUs (AMD EPYC).", "r²SCAN+rVV10 relaxation of a slab in our DFT code, 3 runs (64 to 244 atoms): 50 to 3,614 s each on 16 vCPUs (AMD EPYC).", "r²SCAN+rVV10 single point of a slab in our DFT code, 3 runs (64 to 244 atoms): 95 to 740 s each on 16 vCPUs (AMD EPYC, Intel Xeon)."]}